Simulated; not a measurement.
{"series": "Wet etching of Si(OSiH₃)F₂–OSiH₃ by H₃O⁺ (hydrolysis)", "what_changes": "the number of explicit waters", "about": "These values are gathered from the members' own records, and the series may have further members that aren't given here. A pair of members is compared in the methods that have both. The methods disagree on it if two put it in opposite orders, each by more than any stated margin, and it's otherwise too close to tell if one is within that margin. Signs are counted likewise. A percentage is null where the mean size is within the margin. Agreement between methods doesn't show that they're right.", "quantities": [{"quantity": "the free-energy barrier at 25 °C, in kJ/mol, as the largest rise from the separate reactants, their complex or an intermediate", "methods_and_checks": ["Each cluster is a free molecule, whose name gives the bond that breaks after a dash, or as atoms 1 and 2 of its SMILES, and one step's rate isn't a film's etch rate. The functionals' values are def2-TZVPD single points by PySCF 2.15.1, in SMD water unless another continuum is named, on B3LYP-D4's structures, which a learned potential proposed, and with B3LYP-D4's vibrations. Any CCSD(T) is Psi4 1.11's DLPNO, with MP2's correction to the basis limit and ωB97M-V's solvation. The separate reactants are the cluster alone, and the etchant with its waters, each at 1 mol/L but for water, which is pure. Every method's barrier is along the path whose top is the lowest found by ωB97M-V, though it may start from a minimum beside that path, and every method's highest free energy is on that same path, which needn't be the lowest by the other methods. These calculations missed their check against measurements. ωB97M-V's barriers are 13 kJ/mol (17%) off on average for molecules in water, and order 49 of 53 clearly different pairs rightly, but its differences are about as far off as the measured ones are large. Against films' etch rates it's 27 kJ/mol (30%) off for Si, Ge and their compounds, and 44 (54%) too low for metals' oxides. It orders only 24 of 35 clear pairs of films rightly, and wrongly makes nitride faster than silica in dilute HF, and Ge slower than Si in H₂O₂.", {"for": ["no further water molecules", "1 further water molecule"], "about": "The continuum alone hydrates a small ion too weakly, so with few waters the separate reactants lie too high, by tens of kJ/mol where there are none, and the levels above them are too low. The barrier can still be much higher, with so little water to carry a proton or hydrate the group that leaves."}, "Water's own path also runs in such a bath, so a barrier above water's doesn't mean that this etchant slows the step.", {"for": ["2 further water molecules", "3 further water molecules", "4 further water molecules", "6 further water molecules"], "about": "H₃O⁺ has to stay beside the bond, and one of its own few waters attacks, so its barrier is probably higher than in a bath. "}], "members": [{"member": "no further water molecules", "note": "Associative. Its record lists a doubt.", "ωB97M-V": 102.4, "PBE0-D3(BJ)": 105.1, "r²SCAN-D4": 105.9, "LC-ωPBE-D3(BJ)": 105.5, "CCSD(T)": 107.7, "ωB97M-V in C-PCM": 86.0}, {"member": "1 further water molecule", "note": "Associative.", "ωB97M-V": 105.3, "PBE0-D3(BJ)": 108.0, "r²SCAN-D4": 104.9, "LC-ωPBE-D3(BJ)": 104.3, "CCSD(T)": 111.1, "ωB97M-V in C-PCM": 112.9}, {"member": "2 further water molecules", "note": "Associative. Its record lists a doubt.", "PBE0-D3(BJ)": 88.2, "r²SCAN-D4": 83.6, "LC-ωPBE-D3(BJ)": 86.3, "CCSD(T)": 91.8, "ωB97M-V in C-PCM": 90.3}, {"member": "3 further water molecules", "note": "Associative.", "PBE0-D3(BJ)": 80.3, "r²SCAN-D4": 75.4, "LC-ωPBE-D3(BJ)": 81.2, "CCSD(T)": 90.6, "ωB97M-V in C-PCM": 90.2}, {"member": "4 further water molecules", "note": "Associative.", "ωB97M-V": 65.1, "PBE0-D3(BJ)": 65.5, "r²SCAN-D4": 62.3, "LC-ωPBE-D3(BJ)": 66.2, "ωB97M-V in C-PCM": 78.7}, {"member": "6 further water molecules", "note": "Associative.", "PBE0-D3(BJ)": 64.8, "r²SCAN-D4": 58.1, "LC-ωPBE-D3(BJ)": 68.4, "ωB97M-V in C-PCM": 76.4}]}, {"quantity": "the path's highest free energy above the separate reactants at 25 °C, in kJ/mol", "methods_and_checks": ["Each cluster is a free molecule, whose name gives the bond that breaks after a dash, or as atoms 1 and 2 of its SMILES, and one step's rate isn't a film's etch rate. The functionals' values are def2-TZVPD single points by PySCF 2.15.1, in SMD water unless another continuum is named, on B3LYP-D4's structures, which a learned potential proposed, and with B3LYP-D4's vibrations. Any CCSD(T) is Psi4 1.11's DLPNO, with MP2's correction to the basis limit and ωB97M-V's solvation. The separate reactants are the cluster alone, and the etchant with its waters, each at 1 mol/L but for water, which is pure. Every method's barrier is along the path whose top is the lowest found by ωB97M-V, though it may start from a minimum beside that path, and every method's highest free energy is on that same path, which needn't be the lowest by the other methods. These calculations missed their check against measurements. ωB97M-V's barriers are 13 kJ/mol (17%) off on average for molecules in water, and order 49 of 53 clearly different pairs rightly, but its differences are about as far off as the measured ones are large. Against films' etch rates it's 27 kJ/mol (30%) off for Si, Ge and their compounds, and 44 (54%) too low for metals' oxides. It orders only 24 of 35 clear pairs of films rightly, and wrongly makes nitride faster than silica in dilute HF, and Ge slower than Si in H₂O₂.", {"for": ["no further water molecules", "1 further water molecule"], "about": "The continuum alone hydrates a small ion too weakly, so with few waters the separate reactants lie too high, by tens of kJ/mol where there are none, and the levels above them are too low. The barrier can still be much higher, with so little water to carry a proton or hydrate the group that leaves."}, "Water's own path also runs in such a bath, so a barrier above water's doesn't mean that this etchant slows the step.", {"for": ["2 further water molecules", "3 further water molecules", "4 further water molecules", "6 further water molecules"], "about": "H₃O⁺ has to stay beside the bond, and one of its own few waters attacks, so its barrier is probably higher than in a bath. "}], "members": [{"member": "no further water molecules", "ωB97M-V": 102.4, "PBE0-D3(BJ)": 105.1, "r²SCAN-D4": 105.9, "LC-ωPBE-D3(BJ)": 105.5, "CCSD(T)": 107.7, "ωB97M-V in C-PCM": 86.0}, {"member": "1 further water molecule", "ωB97M-V": 105.3, "PBE0-D3(BJ)": 108.0, "r²SCAN-D4": 104.9, "LC-ωPBE-D3(BJ)": 104.3, "CCSD(T)": 111.1, "ωB97M-V in C-PCM": 112.9}, {"member": "2 further water molecules", "PBE0-D3(BJ)": 88.2, "r²SCAN-D4": 83.6, "LC-ωPBE-D3(BJ)": 86.3, "CCSD(T)": 91.8, "ωB97M-V in C-PCM": 90.3}, {"member": "3 further water molecules", "PBE0-D3(BJ)": 80.3, "r²SCAN-D4": 75.4, "LC-ωPBE-D3(BJ)": 81.2, "CCSD(T)": 90.6, "ωB97M-V in C-PCM": 90.2}, {"member": "4 further water molecules", "ωB97M-V": 65.1, "PBE0-D3(BJ)": 65.5, "r²SCAN-D4": 62.3, "LC-ωPBE-D3(BJ)": 66.2, "ωB97M-V in C-PCM": 78.7}, {"member": "6 further water molecules", "PBE0-D3(BJ)": 64.8, "r²SCAN-D4": 58.1, "LC-ωPBE-D3(BJ)": 68.4, "ωB97M-V in C-PCM": 76.4}]}]}